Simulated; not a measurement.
{"film": "amorphous Ga–Zn oxide (Ga:Zn = 1:5)", "defect": "an added N₂ molecule", "series": "N₂ molecules in amorphous Ga–Zn oxide (Ga:Zn = 1:5), from site to site", "method": "Plane-wave PAW DFT in our DFT code, at the one k-point (¼, ¼, ¼) and at the film's own fixed lattice. r²SCAN found the structures, with the middle of a smooth cutoff at 330 eV in the searches and then at 540 eV. HSE06, DD-PBE0 and HISS are single points at those structures, at 510 eV. DD-PBE0 has 1/ε∞ = 0.288 of exact exchange, by the film's calculated ε∞, and HISS is a double range-separated hybrid. An even number of electrons was relaxed without spin, and then tested for a lower magnetic state in r²SCAN, but not in the hybrids. \"HSE06, relaxed\" is no single point, but has each structure converged again in HSE06. At each charge DFT relaxed starting structures about the site. Where a first round of those gave a form of the wanted sort, with an even number of electrons, a learned potential proposed more. The lowest form of that sort was taken, which needn't be the lowest in the cell. Where hops were searched, it then settled, step by step, into any lower minimum that it reaches with its charge kept, either over less than 0.2 eV or, if that minimum is no hop away, by a way no higher than its lowest hop. The film wasn't annealed about it. Only whole, neutral N₂ was searched. The first starts lay within about 3.5 Å of the chosen O, and were followed wherever they relaxed to. No dispersion correction was added, which would lower a molecule's energy in the film. Its turning and rattling are treated as harmonic vibrations, which is crude in a wide void. A hop moves the defect by over 1.5 Å, or changes which anions are bonded to each other. It keeps its charge all the way, and in r²SCAN has a barrier back of at least 0.15 eV. Ways on which the charge leaves for a band weren't aimed at, and don't count. A hop may only cross the void that it's in, and leaving that can take several times as much, so the lowest doesn't show how mobile it is. It starts beside its cell's widest void, so the barriers to leaving that are probably higher than those between narrower places. A hop's barrier is r²SCAN's highest saddle over the start, with no zero-point energy or correction for images. Where it has several, those within 0.1 eV of that one were tested too, and some lower ones, as where its prefactor is large. Its rate adds the waiting time over any of them that lengthens the wait by a quarter or more in some method. An untested one may still be the slowest. A rate is along that one way, and counts no time in any minimum but the start. A hop's end may fall further. A single hop may be undone, so these aren't the activation energies of diffusion. Climbing-image nudged elastic bands (NEBs) ran towards the likeliest neighbouring minima. A saddle was sought at each hump, and any that converged was relaxed down both sides, until saddles, or NEBs with no hump, joined the two ends, or a few rounds had run. The lowest hops found are given, with each sort of end in turn. Rates are from harmonic transition-state theory with quantum modes and no thermal expansion, times Skodje and Truhlar's tunnelling factor for a parabolic barrier. A prefactor is one saddle's rate divided by exp(−barrier/kT), so it includes the zero-point energy, which the barrier leaves out. Every method's rate has r²SCAN's prefactor, in which any other mode within 15 cm⁻¹ of zero counts as 15. The modes are the whole cell's, at the lower cutoff. Structures and charges are r²SCAN's. A way that was still unjoined after a few rounds of NEBs was dropped, unless those put it under every joined hop, in which case more were run. In, Ga and Zn count as bonded to O, F or N within 2.65, 2.35 and 2.5 Å, and to Cl within 0.35 more. Two anions are bonded within 2.1 Å, or 2.3 with Cl. A metal's count of O leaves out an added O₂. Its bond to O is broken or made if it passes that length by 0.15 Å on both sides.", "film's_making": "The film is modelled by 7 cubic, periodic and stoichiometric cells of 150 atoms, with no surface and no hydrogen of their own. A learned potential cooled each from a melt, at 30 K/ps from 1,900 to 700 K, at no pressure. Most compositions were cooled more slowly, but those like this one then tend to crystallise. 1 more of this film's cells was dropped for beginning to crystallise. r²SCAN relaxed the cells to zero pressure, though a cube keeps a shear stress of about 1 GPa, and aged them: it put a vacancy (neutral, and +2) or a proton at each O, or a hydride beside each metal atom, relaxed, undid that and relaxed again, and kept any form that was over 0.04 eV lower with no O–O or metal–metal bond. A wider search can still find lower ones. A sputtered or ALD film isn't made so, and its structure may differ.", "known_errors": "At 14 sites of seven such defects in two compositions, r²SCAN's search was repeated with about twice the starts and paths. Two, of F and Cl in an O's place, found lower starts and hadn't ended. Of the others' 14 lowest barriers, eight stayed within 0.05 eV, and six fell, by 3 to 23%, so a lower hop is often missed. Converged again in cells four times as large, in r²SCAN at the lower cutoff, 13 barriers moved by 0.06 eV (root mean square; 4% of their mean), and one of them by about 20%. Another, which moves 26 atoms, didn't converge there. At the same structures, 94 r²SCAN barriers, none of them O₂'s, differed in VASP by 0.05 eV (root mean square; 4% of their mean), and the oxide ion's by 9%. Against the RPA at the same structures, 131 barriers of F, Cl, N₂ and the oxide ion differed by 8% in r²SCAN, 4% in HSE06, 5% in DD-PBE0 and 14% in HISS (root mean squares, over their mean of 1.3 eV). These defects' prefactors weren't tested, and nor was the harmonic approximation.", "lab_check": "We know of no measured barrier or rate that is surely this defect's, so these values are unchecked.", "cell": {"atoms": "Ga12 Zn60 O78", "side_Å": 12.29, "film's_density_g/cm³": 5.27}, "site": "cell 7, site 133, an O that was chosen beside its cell's widest void", "charges": [{"charge": "0", "start": {"it_is": "an N₂ molecule", "bonds": ["N–N at 1.096 Å"], "its_anions": [{"atom": "N", "its_metals_(and_how_many_O_each_has)": "Zn at 2.43 Å (4 O)", "Bader_charge_e": -0.09}, {"atom": "N", "its_metals_(and_how_many_O_each_has)": "none", "Bader_charge_e": -0.01}]}, "search": "12 relaxations at neighbouring places, 16 NEBs and 9 saddles, some of which may be the same", "hops": [{"hop": "N₂ moves to another place", "its_move_Å": 4.73, "saddles_on_the_way": 3, "film's_change": {"furthest_move": "N by 5.10 Å", "move_over_0.5_Å": "2 N and 1 O", "bonds_broken": "1 Zn–O", "bonds_made": "1 Zn–O"}, "saddle": {"its_unstable_mode_moves_most": "N", "bonds": ["N–N at 1.106 Å"], "its_anions": [{"atom": "N", "its_metals_(and_how_many_O_each_has)": "Zn at 2.26 Å (3 O)", "Bader_charge_e": -0.14}, {"atom": "N", "its_metals_(and_how_many_O_each_has)": "Zn at 2.19 Å (4 O)", "Bader_charge_e": -0.04}], "atoms_within_3.5_Å_of_the_moving_N_xyz": "N 0.00 0.00 0.00; N 0.87 -0.05 0.68; Zn 1.16 -0.17 -1.85; O 0.58 -2.03 -1.29; O -1.66 1.84 -0.23; O -0.75 -2.21 1.47; O 1.39 1.83 -1.60; O -0.04 0.95 2.64; Ga 0.72 -2.73 0.37; Zn -2.68 0.52 -1.11; Zn -1.51 2.03 1.67; Zn 1.70 1.64 1.92; Zn -0.24 2.97 -0.80; Ga -0.54 -0.96 2.90; O -2.55 -1.43 -1.44; O 3.03 -0.70 -1.44; Zn -1.08 -2.47 -2.20", "imaginary_wavenumber_cm⁻¹": 89}, "end": {"it_is": "an N₂ molecule", "bonds": ["N–N at 1.101 Å"], "its_anions": [{"atom": "N", "its_metals_(and_how_many_O_each_has)": "none", "Bader_charge_e": -0.04}, {"atom": "N", "its_metals_(and_how_many_O_each_has)": "Zn at 2.38 Å (3 O), Zn at 2.39 Å (4 O)", "Bader_charge_e": -0.12}]}, "end_over_the_start_eV": {"r²SCAN": 1.04, "HSE06": 1.11, "DD-PBE0": 1.12, "HISS": 1.22, "HSE06, relaxed": 1.11}, "barrier_eV": {"r²SCAN": 1.4, "HSE06": 1.48, "DD-PBE0": 1.49, "HISS": 1.59, "HSE06, relaxed": 1.48}, "barrier's_range_across_methods": {"eV": 0.2, "percent_of_their_mean": 13}, "zero-point_change_eV": -0.01, "rates": {"100 °C": {"prefactor_THz": 1.2, "log10_of_the_rate_per_second": {"r²SCAN": -6.8, "HSE06": -7.9, "DD-PBE0": -8.1, "HISS": -9.4, "HSE06, relaxed": -8.0}, "range_in_decades": 2.6}, "250 °C": {"prefactor_THz": 1.1, "log10_of_the_rate_per_second": {"r²SCAN": -1.4, "HSE06": -2.2, "DD-PBE0": -2.4, "HISS": -3.3, "HSE06, relaxed": -2.3}, "range_in_decades": 1.9}, "400 °C": {"prefactor_THz": 1.0, "log10_of_the_rate_per_second": {"r²SCAN": 1.6, "HSE06": 0.9, "DD-PBE0": 0.8, "HISS": 0.1, "HSE06, relaxed": 0.9}, "range_in_decades": 1.5}}}], "barriers_of_the_other_hops_that_were_found,_in_r²SCAN_at_the_lower_cutoff_eV": [1.57, 1.92]}], "note_on_the_runs": "A run of rough relaxations has up to four, with the time of all and the steps of the longest.", "run_times": ["rough r²SCAN relaxations of a search, in our DFT code, 3 runs (152 atoms): 441 to 1,008 s each on 4 vCPUs (AMD EPYC, AMD EPYC 9755, Intel Xeon).", "rough r²SCAN bands, with their saddles and descents, in our DFT code, 16 runs (152 atoms): 329 to 4,319 s each on 4 vCPUs (AMD EPYC, AMD EPYC 9755, Intel Xeon).", "r²SCAN saddle search and single point, in our DFT code (152 atoms): 254 s on 8 vCPUs (AMD EPYC 9755).", "single points in HSE06, DD-PBE0, HISS, with the search for lower states, in our DFT code, 2 runs (152 atoms): 35 to 49 s each on one H100.", "HSE06 saddle search and single point, in our DFT code (152 atoms): 42 s on one H100.", "r²SCAN relaxation and single point, in our DFT code (152 atoms): 264 s on 8 vCPUs (Intel Xeon 6975P-C).", "HSE06 relaxation and single point, in our DFT code (152 atoms): 25 s on one H100.", "the whole cell's rough r²SCAN force constants, by finite differences, in our DFT code, 2 runs (152 atoms): 154 to 158 s each on one H100."]}